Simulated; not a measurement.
{"subject": "Diffusion of Cl in place of Si, with one Si vacancy, along the (131) twin boundary of TiSi2 (C54)", "series": ["Vacancies, alone or with a guest, diffusing along the (131) twin boundary of TiSi2 (C54), in which the moving element changes", "Diffusion of Cl in place of Si, with one Si vacancy, along grain boundaries of TiSi2 (C54), in which the boundary changes"], "method": "Plane-wave PAW r²SCAN, at a cutoff of 360 eV, with no spin–orbit coupling, zero-point energy, tunnelling or entropy. The periodic cell has 144 sites and one defect, 8.3 Å from its images. Its size is fixed, as are the atoms at its second boundary, 13.7 Å away. The perfect crystal's cell has 96 sites, and meshes that are about as dense. A learned potential proposed the defect's forms and the hops between them, some of several atoms at once, within about 4.5 Å of the boundary. An optimiser of ours then relaxed on r²SCAN's forces the forms that might be lowest, and the forms and saddles of the lowest routes, aiming at 0.03 eV/Å, on 5 k-points and with a Gaussian smearing of 0.25 eV. Those runs had no spin. It passed by those of the host's hops that the potential, corrected by the case's DFT results, put about 0.3 eV or more under their route's top. Hops in which atoms pass from site to site in a ring round the cell, or that take an antisite about half its width from the rest of the defect, were left out. Each relaxed hop was traced from end to end, in steps that move no atom by more than about 1 Å, so a short one may have no points but its ends and its top. No frequencies were calculated. Each energy is a single point on 27 k-points, with a search for lower electronic states, extrapolated from a smearing of 0.15 eV. There the program solves a few k-points and interpolates to the rest, and the search's trials take a coarser mesh. The other methods are such single points on r²SCAN's deciding structures, on 27 k-points, scaled to their own volume of TiSi2: PBEsol (390 eV, lengths × 0.996) and RPBE (390 eV, lengths × 1.0114). Lengths, charges and moments are r²SCAN's. A route is a chain of hops that carries Cl on without end, at least partly along the named direction, and its migration barrier is its highest point over that defect's lowest form. A guest and its vacancy or extra atom travel together, within about half the cell's width, so routes on which they part are left out. Of the host's atoms only Si was sent from site to site, so forms and routes with antisites weren't sought, though any that turned up count. They could raise or lower the barrier. Each migration barrier counts from the lowest state in its own cell, so where the boundary binds the mover it can have a higher one than the crystal and still carry more.", "known_errors": "In random cases without a gap, a second search, twice as hard and on another potential, changed the easiest direction's value by 0.03 eV on average (2% of the mean value), and by over 0.1 eV in 4 of 32, and the other direction's by 0.02 eV on average (1% of the mean value), and by over 0.1 eV in 3 of 32. In tests, mostly of metals' grain boundaries, a new search in a cell of about twice the area changed the easiest direction's value by 0.15 eV on average (8% of the mean value), and by over 0.1 eV in 7 of 12, and the other direction's by 0.13 eV on average (6% of the mean value), and by over 0.1 eV in 3 of 11. One ordered boundary or interface at 0 K isn't a real one, which is more disordered and has many routes. ", "lab_check": "Too few measurements could be compared to pass or fail our migration barriers in conducting compounds. The mean error of r²SCAN was 1.56 eV for 3 loosely measured activation energies of guests in films of TiN (205% of their size, with all of ours too high). Such measurements disagree widely, and a film may have open gaps between its grains.", "clean_boundary": {"method": "r²SCAN", "crystal": "C54", "disorientation_deg": 66.71, "energy_J_m2": 0.543, "excess_volume_A": -0.03, "work_of_separation_J_m2": 3.09, "roomiest_hole_radius_A": 1.89, "roomiest_hole_radius_in_the_bulk_A": 1.74, "repeat_in_coincidence_cells": 1, "found_by": "A search of 1,175 trials on interatomic potentials, ranked by the learned PET-MAD, varied the grains' slide, the boundary's number of atoms and its repeat, at the crystal's composition. r²SCAN relaxed the lowest candidates, and this is the lowest of those that ended soundly, or the simplest that ties with it."}, "in_the_perfect_crystal": [{"defect": "Cl in place of Si, with one Si vacancy", "searched": {"PET-MAD": {"starts": 48, "forms": 19, "paths": 69}, "r²SCAN": {"forms": 6, "paths": 5, "further_tops_looked_at": 7}}, "forms": [{"form": "A", "Cl": {"neighbours_A": {"Ti": [2.47, 2.54, 2.6, 2.71, 2.78], "Si": [2.78, 2.87, 2.88, 2.99, 3.13]}, "next_atom_beyond_those_A": 3.19, "Voronoi_volume_A3": 16.4, "from_the_nearest_Si_site_A": 0.13, "Bader_charge_e": -0.83}, "emptiest_Si_site_before_it_was_emptied": {"neighbours_A": {"Si": [2.52, 2.52, 2.67, 2.79, 2.79, 3.19, 3.19, 3.19, 3.19], "Ti": [2.55, 2.55, 2.74, 2.74, 2.78]}, "next_atom_beyond_those_A": 4.18, "Voronoi_volume_A3": 13.9}, "nearest_atom_to_that_site_now_A": 2.4, "Cl_to_that_A": 2.4, "over_the_lowest_form_eV": {"r²SCAN": 0.0}}, {"form": "B", "Cl": {"neighbours_A": {"Ti": [2.35, 2.54, 2.58, 2.64], "Si": [2.73, 2.96, 2.98]}, "next_atom_beyond_those_A": 3.06, "Voronoi_volume_A3": 16.5, "from_the_nearest_Si_site_A": 0.39, "Bader_charge_e": -0.84}, "emptiest_Si_site_before_it_was_emptied": {"neighbours_A": {"Si": [2.52, 2.52, 2.67, 2.79, 2.79, 3.19, 3.19, 3.19, 3.19], "Ti": [2.55, 2.55, 2.74, 2.74, 2.78]}, "next_atom_beyond_those_A": 4.18, "Voronoi_volume_A3": 13.9}, "nearest_atom_to_that_site_now_A": 2.4, "Cl_to_that_A": 2.4, "over_the_lowest_form_eV": {"r²SCAN": 0.29}}, {"form": "C", "Cl": {"neighbours_A": {"Ti": [2.5, 2.5, 2.62, 2.62, 2.73], "Si": [2.8, 2.83, 2.83, 2.93, 2.93, 3.22, 3.22, 3.24, 3.24]}, "next_atom_beyond_those_A": 4.17, "Voronoi_volume_A3": 14.8, "from_the_nearest_Si_site_A": 0.02, "Bader_charge_e": -0.83}, "emptiest_Si_site_before_it_was_emptied": {"neighbours_A": {"Si": [2.52, 2.52, 2.67, 2.79, 2.79, 3.19, 3.19, 3.19, 3.19], "Ti": [2.55, 2.55, 2.74, 2.74, 2.78]}, "next_atom_beyond_those_A": 4.18, "Voronoi_volume_A3": 13.9}, "nearest_atom_to_that_site_now_A": 2.43, "Cl_to_that_A": 5.47, "over_the_lowest_form_eV": {"r²SCAN": 0.81}}, {"form": "D", "Cl": {"neighbours_A": {"Ti": [2.49, 2.51, 2.63, 2.68, 2.76], "Si": [2.78, 2.8, 2.83, 2.94, 2.94, 3.21, 3.23, 3.24, 3.24]}, "next_atom_beyond_those_A": 4.14, "Voronoi_volume_A3": 15.0, "from_the_nearest_Si_site_A": 0.04, "Bader_charge_e": -0.83}, "emptiest_Si_site_before_it_was_emptied": {"neighbours_A": {"Si": [2.52, 2.52, 2.67, 2.79, 2.79, 3.19, 3.19, 3.19, 3.19], "Ti": [2.55, 2.55, 2.74, 2.74, 2.78]}, "next_atom_beyond_those_A": 4.18, "Voronoi_volume_A3": 13.9}, "nearest_atom_to_that_site_now_A": 2.51, "Cl_to_that_A": 4.72, "over_the_lowest_form_eV": {"r²SCAN": 0.88}}], "main_hops": [{"hop": 1, "between_forms": ["B", "B"], "atoms_that_move_A": [["Cl", 2.01]], "Cl_at_the_top": {"neighbours_A": {"Ti": [2.25, 2.4, 2.4], "Si": [2.77, 2.77]}, "next_atom_beyond_those_A": 3.21, "Voronoi_volume_A3": 17.9, "Bader_charge_e": -0.82}, "top_over_its_two_ends_eV": {"r²SCAN": [0.45, 0.45]}, "top_over_the_lowest_form_eV": {"r²SCAN": 0.74}}, {"hop": 2, "between_forms": ["one that isn't listed", "D"], "atoms_that_move_A": [["Si", 2.5]], "Si_at_the_top": {"neighbours_A": {"Si": [2.31, 2.44], "Ti": [2.5, 2.51, 2.58, 2.66]}, "next_atom_beyond_those_A": 3.16, "Voronoi_volume_A3": 16.5, "Bader_charge_e": -0.75}, "top_over_the_lowest_form_eV": {"r²SCAN": 1.05}}, {"hop": 3, "between_forms": ["C", "D"], "atoms_that_move_A": [["Si", 2.56]], "Si_at_the_top": {"neighbours_A": {"Si": [2.29, 2.46], "Ti": [2.5, 2.51, 2.61, 2.69]}, "next_atom_beyond_those_A": 3.27, "Voronoi_volume_A3": 16.6, "Bader_charge_e": -0.69}, "top_over_its_two_ends_eV": {"r²SCAN": [0.34, 0.28]}, "top_over_the_lowest_form_eV": {"r²SCAN": 1.16}}], "lowest_route_in_any_direction": {"hops_in_a_repeat": 18, "repeat_A": 4.78, "highest_hop": 3, "migration_barrier_eV": {"r²SCAN": 1.16, "PBEsol": 1.19, "RPBE": 1.13}}}], "at_the_boundary": [{"defect": "Cl in place of Si, with one Si vacancy", "searched": {"PET-MAD": {"starts": 292, "forms": 251, "paths": 299}, "r²SCAN": {"forms": 31, "paths": 25, "further_tops_looked_at": 13}}, "forms": [{"form": "A", "Cl": {"height_A": 0.87, "neighbours_A": {"Ti": [2.33, 2.42, 2.54, 2.55, 2.94], "Si": [2.78]}, "next_atom_beyond_those_A": 2.98, "Voronoi_volume_A3": 16.4, "from_the_nearest_Si_site_A": 0.38, "Bader_charge_e": -0.88}, "emptiest_Si_site_before_it_was_emptied": {"height_A": 0.4, "neighbours_A": {"Si": [2.51, 2.68, 2.72, 2.98, 3.13], "Ti": [2.52, 2.59, 2.6, 2.62, 2.71, 2.74]}, "next_atom_beyond_those_A": 3.17, "Voronoi_volume_A3": 14.1}, "nearest_atom_to_that_site_now_A": 2.24, "Cl_to_that_A": 2.24, "over_the_lowest_form_eV": {"r²SCAN": 0.0}}, {"form": "B", "Cl": {"height_A": 0.4, "neighbours_A": {"Ti": [2.38, 2.42, 2.45]}, "next_atom_beyond_those_A": 2.74, "Voronoi_volume_A3": 17.5, "from_the_nearest_Si_site_A": 1.01, "Bader_charge_e": -0.83}, "emptiest_Si_site_before_it_was_emptied": {"height_A": 0.45, "neighbours_A": {"Si": [2.45, 2.54, 2.56, 2.61, 2.94, 2.98], "Ti": [2.57, 2.67, 2.69, 2.73]}, "next_atom_beyond_those_A": 3.15, "Voronoi_volume_A3": 14.1}, "nearest_atom_to_that_site_now_A": 1.99, "Cl_to_that_A": 1.99, "over_the_lowest_form_eV": {"r²SCAN": 0.6}}, {"form": "C", "Cl": {"height_A": 0.22, "neighbours_A": {"Ti": [2.42, 2.49, 2.5, 2.6, 2.67, 2.84], "Si": [2.82, 2.85, 2.93, 3.03]}, "next_atom_beyond_those_A": 3.19, "Voronoi_volume_A3": 14.6, "from_the_nearest_Si_site_A": 0.24, "Bader_charge_e": -0.92}, "emptiest_Si_site_before_it_was_emptied": {"height_A": 1.54, "neighbours_A": {"Si": [2.42, 2.61, 2.92, 2.94, 2.96], "Ti": [2.49, 2.51, 2.57, 2.62, 2.69]}, "next_atom_beyond_those_A": 3.13, "Voronoi_volume_A3": 14.0}, "nearest_atom_to_that_site_now_A": 2.1, "Cl_to_that_A": 3.25, "over_the_lowest_form_eV": {"r²SCAN": 0.74}}, {"form": "D", "Cl": {"height_A": 0.49, "neighbours_A": {"Ti": [2.46, 2.58, 2.67, 2.72], "Si": [2.71, 2.71, 2.81, 2.92, 2.95, 3.05]}, "next_atom_beyond_those_A": 3.2, "Voronoi_volume_A3": 15.5, "from_the_nearest_Si_site_A": 0.11, "Bader_charge_e": -0.79}, "emptiest_Si_site_before_it_was_emptied": {"height_A": 1.54, "neighbours_A": {"Si": [2.42, 2.61, 2.92, 2.94, 2.96], "Ti": [2.49, 2.51, 2.57, 2.62, 2.69]}, "next_atom_beyond_those_A": 3.13, "Voronoi_volume_A3": 14.0}, "nearest_atom_to_that_site_now_A": 2.12, "Cl_to_that_A": 4.27, "over_the_lowest_form_eV": {"r²SCAN": 0.82}}, {"form": "E", "Cl": {"height_A": 1.33, "neighbours_A": {"Ti": [2.39, 2.48, 2.49, 2.56, 2.8], "Si": [2.6, 2.88, 3.03]}, "next_atom_beyond_those_A": 3.07, "Voronoi_volume_A3": 14.7, "from_the_nearest_Si_site_A": 0.25, "Bader_charge_e": -0.88}, "emptiest_Si_site_before_it_was_emptied": {"height_A": 0.45, "neighbours_A": {"Si": [2.45, 2.54, 2.56, 2.61, 2.94, 2.98], "Ti": [2.57, 2.67, 2.69, 2.73]}, "next_atom_beyond_those_A": 3.15, "Voronoi_volume_A3": 14.1}, "nearest_atom_to_that_site_now_A": 2.28, "Cl_to_that_A": 4.28, "over_the_lowest_form_eV": {"r²SCAN": 0.92}}, {"form": "F", "Cl": {"height_A": 1.29, "neighbours_A": {"Ti": [2.36, 2.5, 2.5, 2.57], "Si": [2.57]}, "next_atom_beyond_those_A": 2.87, "Voronoi_volume_A3": 15.4, "from_the_nearest_Si_site_A": 0.31, "Bader_charge_e": -0.9}, "emptiest_Si_site_before_it_was_emptied": {"height_A": 0.4, "neighbours_A": {"Si": [2.51, 2.68, 2.72, 2.98, 3.13], "Ti": [2.52, 2.59, 2.6, 2.62, 2.71, 2.74]}, "next_atom_beyond_those_A": 3.17, "Voronoi_volume_A3": 14.1}, "nearest_atom_to_that_site_now_A": 2.39, "Cl_to_that_A": 2.89, "over_the_lowest_form_eV": {"r²SCAN": 0.95}}, {"form": "G", "Cl": {"height_A": 1.25, "neighbours_A": {"Ti": [2.33, 2.41, 2.43, 2.68], "Si": [2.61, 2.84, 2.9]}, "next_atom_beyond_those_A": 2.97, "Voronoi_volume_A3": 14.9, "from_the_nearest_Si_site_A": 0.41, "Bader_charge_e": -0.91}, "emptiest_Si_site_before_it_was_emptied": {"height_A": 0.4, "neighbours_A": {"Si": [2.51, 2.68, 2.72, 2.98, 3.13], "Ti": [2.52, 2.59, 2.6, 2.62, 2.71, 2.74]}, "next_atom_beyond_those_A": 3.17, "Voronoi_volume_A3": 14.1}, "nearest_atom_to_that_site_now_A": 2.43, "Cl_to_that_A": 3.12, "over_the_lowest_form_eV": {"r²SCAN": 1.0}}, {"form": "H", "Cl": {"height_A": 1.02, "neighbours_A": {"Ti": [2.46, 2.51, 2.58, 2.65], "Si": [2.75, 2.77, 2.85, 2.86, 3.04]}, "next_atom_beyond_those_A": 3.14, "Voronoi_volume_A3": 15.4, "from_the_nearest_Si_site_A": 0.14, "Bader_charge_e": -0.81}, "emptiest_Si_site_before_it_was_emptied": {"height_A": 1.88, "neighbours_A": {"Si": [2.42, 2.5, 2.68, 2.76, 2.77, 3.02], "Ti": [2.5, 2.54, 2.7, 2.75, 2.81]}, "next_atom_beyond_those_A": 3.23, "Voronoi_volume_A3": 13.6}, "nearest_atom_to_that_site_now_A": 1.77, "Cl_to_that_A": 4.69, "over_the_lowest_form_eV": {"r²SCAN": 1.74}}, {"form": "I", "Cl": {"height_A": 1.05, "neighbours_A": {"Ti": [2.44, 2.52, 2.55, 2.65], "Si": [2.77, 2.82, 2.82, 2.84, 3.05]}, "next_atom_beyond_those_A": 3.14, "Voronoi_volume_A3": 15.3, "from_the_nearest_Si_site_A": 0.16, "Bader_charge_e": -0.82}, "emptiest_Si_site_before_it_was_emptied": {"height_A": 1.75, "neighbours_A": {"Si": [2.44, 2.5, 2.56, 2.76, 2.84], "Ti": [2.55, 2.57, 2.66, 2.7, 2.9]}, "next_atom_beyond_those_A": 3.24, "Voronoi_volume_A3": 13.8}, "nearest_atom_to_that_site_now_A": 2.3, "Cl_to_that_A": 3.74, "over_the_lowest_form_eV": {"r²SCAN": 2.09}}], "main_hops": [{"hop": 1, "between_forms": ["C", "G"], "atoms_that_move_A": [["Cl", 2.89]], "Cl_at_the_top": {"height_A": 0.48, "neighbours_A": {"Ti": [2.2, 2.22, 2.34], "Si": [2.49]}, "next_atom_beyond_those_A": 3.15, "Voronoi_volume_A3": 17.7, "Bader_charge_e": -0.87}, "top_over_its_two_ends_eV": {"r²SCAN": [1.07, 0.82]}, "top_over_the_lowest_form_eV": {"r²SCAN": 1.81}}, {"hop": 2, "between_forms": ["E", "F"], "atoms_that_move_A": [["Si", 2.85]], "Si_at_the_top": {"height_A": 0.4, "neighbours_A": {"Si": [2.36], "Ti": [2.43, 2.43, 2.5]}, "next_atom_beyond_those_A": 2.92, "Voronoi_volume_A3": 17.9, "Bader_charge_e": -0.68}, "top_over_its_two_ends_eV": {"r²SCAN": [1.09, 1.06]}, "top_over_the_lowest_form_eV": {"r²SCAN": 2.01}}, {"hop": 3, "between_forms": ["D", "B"], "atoms_that_move_A": [["Si", 3.2], ["Cl", 1.89]], "Cl_at_the_top": {"height_A": 0.5, "neighbours_A": {"Ti": [2.35, 2.47, 2.61], "Si": [2.7, 2.92, 3.0]}, "next_atom_beyond_those_A": 3.02, "Voronoi_volume_A3": 16.9, "Bader_charge_e": -0.79}, "top_over_its_two_ends_eV": {"r²SCAN": [1.33, 1.56]}, "top_over_the_lowest_form_eV": {"r²SCAN": 2.16}}, {"hop": 4, "between_forms": ["H", "I"], "atoms_that_move_A": [["Si", 2.52]], "Si_at_the_top": {"height_A": 2.03, "neighbours_A": {"Si": [2.3, 2.41], "Ti": [2.48, 2.54, 2.55, 2.8]}, "next_atom_beyond_those_A": 3.08, "Voronoi_volume_A3": 16.5, "Bader_charge_e": -0.63}, "top_over_its_two_ends_eV": {"r²SCAN": [0.71, 0.35]}, "top_over_the_lowest_form_eV": {"r²SCAN": 2.45}}], "lowest_route_along_[10-1]": {"hops_in_a_repeat": 11, "repeat_A": {"[10-1]": 4.88, "normal to [10-1]": 0.0}, "highest_hop": 2, "migration_barrier_eV": {"r²SCAN": 2.01, "PBEsol": 1.88, "RPBE": 1.8}}, "lowest_route_along_the_normal_to_[10-1]": {"hops_in_a_repeat": 25, "repeat_A": {"[10-1]": 3.51, "normal to [10-1]": 7.48}, "highest_hop": 4, "migration_barrier_eV": {"r²SCAN": 2.45, "PBEsol": 2.31, "RPBE": 2.21}}}], "result": {"in the perfect crystal": {"migration_barrier_eV": {"r²SCAN": 1.16, "PBEsol": 1.19, "RPBE": 1.13}}, "along [10-1]": {"migration_barrier_eV": {"r²SCAN": 2.01, "PBEsol": 1.88, "RPBE": 1.8}}, "along the normal to [10-1]": {"migration_barrier_eV": {"r²SCAN": 2.45, "PBEsol": 2.31, "RPBE": 2.21}}, "segregation_energy_eV_negative_if_bound": {"r²SCAN": -1.52, "PBEsol": -1.39, "RPBE": -1.33}, "easiest_top_over_the_lowest_state_in_the_perfect_crystal_eV": {"r²SCAN": 0.5, "PBEsol": 0.49, "RPBE": 0.47}, "easiest_direction_less_the_perfect_crystal_eV": {"r²SCAN": 0.85, "PBEsol": 0.69, "RPBE": 0.67}, "agreement": "The methods agree on the sign. In r²SCAN, PBEsol and RPBE the migration barrier is higher along the boundary. They span 0.18 eV, or 21% of the largest.", "with_the_segregation_energy_counted": {"about": "That difference plus the segregation energy is the change in the activation energy of the flux that this defect carries, while it's dilute and in equilibrium with the perfect crystal. A strongly bound one soon fills its sites, and then gains less. Another defect may carry more.", "easiest_direction_less_the_perfect_crystal_eV": {"r²SCAN": -0.66, "PBEsol": -0.7, "RPBE": -0.66}, "agreement": "The methods agree on the sign. In r²SCAN, PBEsol and RPBE that flux has a lower activation energy along the boundary. They span 0.04 eV, or 6% of the largest."}, "log10_rates": {"about": "The common logarithm of (kT/h) exp(−E/kT), per second, with that migration barrier as E. The prefactor is assumed, and entropies and correlation are left out, so it may be off by a few powers of ten. It's for a defect that is already there.", "at_100_C": {"easiest direction": {"r²SCAN": -14.3, "PBEsol": -12.5, "RPBE": -11.4, "spread": 2.9}, "perfect crystal": {"r²SCAN": -2.8, "PBEsol": -3.2, "RPBE": -2.4, "spread": 0.8}}, "at_400_C": {"easiest direction": {"r²SCAN": -1.9, "PBEsol": -0.9, "RPBE": -0.3, "spread": 1.6}, "perfect crystal": {"r²SCAN": 4.5, "PBEsol": 4.2, "RPBE": 4.7, "spread": 0.5}}}}, "structures": {"of": "Cl in place of Si, with one Si vacancy, at the boundary, relaxed in r²SCAN", "cell_A": [[6.2638, 7.4844, 0.0], [-3.5063, 7.4844, 0.0], [0.0, 0.0, 27.4326]], "boundary_at_z_A": 13.72, "symbols": "Ti Ti Ti Ti Ti Ti Ti Ti Si Si Si Si Si Si Si Si Si Si Si Si Si Si Si Si Ti Ti Ti Ti Ti Ti Ti Ti Ti Ti Ti Ti Ti Ti Ti Ti Ti Ti Ti Ti Ti Ti Ti Ti Ti Ti Ti Ti Ti Ti Ti Ti Ti Ti Ti Ti Ti Ti Ti Ti Si Si Si Si Si Si Si Si Si Si Si Si Si Si Si Si Si Si Si Si Si Si Si Si Si Si Si Si Si Si Si Si Si Si Si Si Si Si Si Si Si Si Si Si Si Si Si Si Si Si Si Si Si Si Si Si Si Si Si Si Si Si Si Si Si Si Si Si Si Si Si Si Si Si Si Si Si Si Cl", "lowest_form_A": [[1.4, 2.96, 0.41], [2.74, 5.87, 0.96], [4.99, 6.91, 25.63], [3.79, 4.06, 26.09], [2.78, 10.45, 0.41], [4.12, 13.36, 0.96], [6.37, 14.4, 25.63], [5.17, 11.55, 26.09], [5.22, 5.35, 0.4], [2.6, 0.58, 0.45], [0.2, 0.77, 0.92], [3.83, 3.39, 1.12], [1.33, 4.38, 25.55], [2.51, 1.89, 25.68], [2.54, 6.44, 25.9], [4.92, 1.69, 26.01], [6.6, 12.84, 0.4], [3.98, 8.06, 0.45], [1.58, 8.26, 0.92], [5.21, 10.88, 1.12], [2.71, 11.86, 25.55], [3.89, 9.37, 25.68], [3.92, 13.92, 25.9], [6.3, 9.17, 26.01], [5.12, 6.97, 2.62], [5.02, 2.37, 3.24], [2.58, 3.5, 4.99], [3.84, 6.37, 5.54], [0.03, 0.0, 7.27], [1.29, 2.87, 7.84], [3.73, 4.01, 9.54], [5.01, 6.86, 10.13], [1.19, 0.54, 11.93], [2.47, 3.44, 12.29], [4.84, 4.57, 14.15], [3.59, 1.68, 14.7], [1.17, 0.52, 16.34], [1.28, 5.14, 16.94], [3.69, 4.01, 18.67], [2.43, 1.1, 19.27], [6.23, 7.48, 20.98], [4.97, 4.61, 21.54], [2.51, 3.47, 23.24], [1.23, 0.61, 23.87], [6.5, 14.45, 2.62], [6.4, 9.85, 3.24], [3.96, 10.99, 4.99], [5.22, 13.85, 5.55], [1.41, 7.49, 7.26], [2.67, 10.36, 7.84], [5.12, 11.47, 9.57], [6.38, 14.36, 10.17], [2.57, 8.06, 11.93], [3.83, 10.9, 12.37], [6.31, 12.02, 14.14], [4.93, 9.17, 14.6], [2.53, 8.02, 16.35], [2.67, 12.65, 16.91], [5.08, 11.47, 18.67], [3.81, 8.62, 19.24], [7.61, 14.96, 20.98], [6.35, 12.09, 21.54], [3.89, 10.95, 23.24], [2.61, 8.09, 23.86], [2.57, 1.94, 2.66], [1.44, 4.49, 2.73], [3.87, 4.82, 3.24], [2.67, 7.36, 3.3], [1.4, 5.98, 4.96], [3.75, 1.02, 5.01], [1.3, 1.35, 5.51], [5.02, 3.88, 5.57], [3.73, 2.48, 7.22], [2.56, 5.02, 7.3], [5.0, 5.36, 7.8], [2.47, 0.39, 7.87], [2.56, 6.49, 9.52], [4.88, 1.52, 9.57], [2.43, 1.85, 10.06], [1.29, 4.4, 10.12], [4.91, 3.09, 11.86], [3.73, 5.61, 11.94], [3.62, 1.06, 12.22], [1.31, 5.8, 12.24], [0.04, 3.01, 11.92], [3.68, 6.94, 14.18], [6.1, 6.85, 14.49], [3.78, 5.69, 16.49], [4.87, 2.99, 16.5], [2.41, 2.57, 17.07], [3.61, 0.12, 17.04], [4.87, 1.52, 18.68], [2.5, 6.49, 18.75], [4.96, 6.15, 19.21], [1.25, 3.6, 19.31], [2.53, 5.01, 20.94], [3.69, 2.47, 21.01], [1.25, 2.12, 21.51], [3.79, 7.09, 21.58], [3.67, 0.99, 23.25], [1.36, 5.95, 23.28], [3.82, 5.6, 23.77], [4.95, 3.08, 23.83], [3.95, 9.43, 2.67], [2.82, 11.98, 2.73], [5.25, 12.31, 3.24], [4.05, 14.84, 3.3], [2.78, 13.46, 4.97], [5.13, 8.51, 5.01], [2.68, 8.84, 5.51], [6.4, 11.37, 5.58], [5.12, 9.96, 7.22], [3.94, 12.5, 7.3], [6.38, 12.84, 7.81], [3.85, 7.88, 7.87], [3.96, 13.96, 9.54], [6.26, 9.01, 9.59], [3.8, 9.34, 10.06], [2.68, 11.87, 10.12], [5.11, 13.09, 12.01], [5.02, 8.44, 12.17], [2.68, 13.25, 12.26], [2.45, 9.63, 14.16], [5.1, 14.47, 14.17], [7.47, 14.28, 14.55], [3.83, 11.62, 14.81], [5.12, 13.06, 16.34], [6.26, 10.45, 16.4], [3.81, 10.16, 16.89], [5.0, 7.7, 16.99], [6.27, 9.02, 18.65], [3.9, 13.95, 18.71], [6.34, 13.61, 19.22], [2.64, 11.1, 19.27], [3.9, 12.49, 20.93], [5.07, 9.95, 21.01], [2.63, 9.61, 21.5], [5.16, 14.56, 21.58], [5.05, 8.48, 23.24], [2.74, 13.44, 23.27], [5.19, 13.08, 23.77], [6.33, 10.56, 23.84], [2.45, 3.82, 14.59]], "top_of_the_easiest_route_A": [[1.4, 2.96, 0.41], [2.74, 5.87, 0.96], [4.99, 6.91, 25.63], [3.79, 4.06, 26.09], [2.78, 10.45, 0.41], [4.12, 13.36, 0.96], [6.37, 14.4, 25.63], [5.17, 11.55, 26.09], [5.22, 5.35, 0.4], [2.6, 0.58, 0.45], [0.2, 0.77, 0.92], [3.83, 3.39, 1.12], [1.33, 4.38, 25.55], [2.51, 1.89, 25.68], [2.54, 6.44, 25.9], [4.92, 1.69, 26.01], [6.6, 12.84, 0.4], [3.98, 8.06, 0.45], [1.58, 8.26, 0.92], [5.21, 10.88, 1.12], [2.71, 11.86, 25.55], [3.89, 9.37, 25.68], [3.92, 13.92, 25.9], [6.3, 9.17, 26.01], [5.15, 6.98, 2.62], [5.05, 2.39, 3.22], [2.63, 3.54, 4.97], [3.9, 6.41, 5.51], [0.1, 0.06, 7.22], [1.37, 2.94, 7.77], [3.83, 4.09, 9.52], [5.1, 6.96, 10.15], [1.38, 0.58, 11.76], [2.55, 3.41, 12.39], [4.91, 4.34, 14.08], [3.41, 1.52, 14.74], [1.03, 0.45, 16.4], [1.2, 5.09, 16.96], [3.63, 3.94, 18.69], [2.35, 1.07, 19.3], [6.18, 7.44, 21.0], [4.92, 4.56, 21.58], [2.49, 3.44, 23.26], [1.21, 0.59, 23.88], [6.52, 14.47, 2.62], [6.42, 9.87, 3.21], [4.0, 11.02, 4.97], [5.28, 13.9, 5.51], [1.48, 7.55, 7.22], [2.75, 10.42, 7.78], [5.23, 11.57, 9.5], [6.48, 14.45, 10.18], [2.65, 8.12, 11.69], [3.92, 10.93, 12.37], [6.23, 11.92, 14.12], [4.8, 9.06, 14.81], [2.42, 7.92, 16.53], [2.56, 12.53, 16.99], [5.0, 11.42, 18.74], [3.73, 8.55, 19.3], [7.56, 14.92, 21.0], [6.3, 12.05, 21.57], [3.87, 10.93, 23.26], [2.59, 8.07, 23.88], [2.59, 1.96, 2.66], [1.46, 4.51, 2.73], [3.9, 4.84, 3.21], [2.7, 7.38, 3.28], [1.46, 6.01, 4.94], [3.8, 1.05, 4.98], [1.36, 1.4, 5.47], [5.07, 3.93, 5.54], [3.82, 2.54, 7.19], [2.65, 5.08, 7.27], [5.08, 5.42, 7.77], [2.55, 0.46, 7.79], [2.65, 6.54, 9.47], [4.98, 1.63, 9.51], [2.48, 1.97, 9.89], [1.38, 4.48, 10.11], [5.07, 3.27, 11.64], [3.8, 5.6, 11.86], [1.44, 5.85, 12.46], [0.92, 1.96, 14.06], [5.84, 6.64, 14.74], [2.43, 3.98, 14.85], [3.66, 5.5, 16.32], [4.79, 2.9, 16.41], [2.33, 2.6, 16.95], [3.47, 0.09, 17.08], [4.79, 1.48, 18.73], [2.46, 6.4, 18.77], [4.91, 6.07, 19.26], [1.19, 3.56, 19.31], [2.48, 4.95, 20.95], [3.64, 2.43, 21.03], [1.2, 2.08, 21.54], [3.74, 7.04, 21.6], [3.65, 0.96, 23.26], [1.34, 5.93, 23.29], [3.79, 5.58, 23.78], [4.93, 3.06, 23.85], [3.97, 9.44, 2.66], [2.84, 12.0, 2.73], [5.28, 12.33, 3.21], [4.08, 14.86, 3.27], [2.83, 13.5, 4.94], [5.18, 8.54, 4.99], [2.74, 8.88, 5.48], [6.45, 11.42, 5.54], [5.19, 10.02, 7.19], [4.03, 12.56, 7.27], [6.47, 12.91, 7.76], [3.92, 7.94, 7.83], [4.05, 14.06, 9.48], [6.34, 9.08, 9.49], [3.95, 9.46, 10.02], [2.8, 12.01, 10.02], [6.37, 10.58, 11.75], [5.18, 13.06, 11.94], [5.18, 8.53, 12.33], [2.74, 13.33, 12.37], [2.61, 8.09, 14.12], [4.8, 14.34, 14.21], [7.2, 14.09, 14.88], [3.79, 11.48, 14.89], [5.0, 12.96, 16.4], [6.15, 10.44, 16.48], [3.7, 10.08, 16.99], [4.88, 7.54, 17.06], [6.17, 8.95, 18.71], [3.82, 13.9, 18.75], [6.28, 13.56, 19.26], [2.56, 11.04, 19.32], [3.85, 12.45, 20.95], [5.02, 9.91, 21.04], [2.58, 9.57, 21.54], [5.12, 14.53, 21.6], [5.03, 8.45, 23.26], [2.72, 13.42, 23.29], [5.17, 13.06, 23.79], [6.31, 10.55, 23.85], [3.68, 1.2, 12.39]]}, "run_times": ["search for forms and paths on the learned potential PET-MAD (143 atoms): 1,836 s on 16 vCPUs (AMD EPYC).", "r²SCAN relaxations of forms, paths and saddles in the DFT code, 62 runs (95 to 143 atoms): 95 to 4,005 s each on 8 vCPUs (AMD EPYC, AMD EPYC 9755, Intel Xeon).", "search for forms and paths on the learned potential PET-MAD, 16 runs (95 to 143 atoms): 3 to 414 s each on 8 vCPUs (AMD EPYC, Intel Xeon).", "r²SCAN single point, with a search for lower electronic states, in the DFT code, 13 runs (143 atoms): 28 to 41 s each on one H100.", "PBEsol stresses of the perfect crystal, for its lattice, in the DFT code (6 atoms): 76 s on 16 vCPUs (AMD EPYC).", "PBEsol single point, with a search for lower electronic states, in the DFT code, 4 runs (143 to 144 atoms): 19 to 23 s each on one H100.", "RPBE stresses of the perfect crystal, for its lattice, in the DFT code (6 atoms): 59 s on 16 vCPUs (AMD EPYC).", "RPBE single point, with a search for lower electronic states, in the DFT code, 4 runs (143 to 144 atoms): 19 to 27 s each on one H100.", "r²SCAN single point, with a search for lower electronic states, in the DFT code (144 atoms): 28 s on one H200.", "r²SCAN single point, with a search for lower electronic states, in the DFT code, 8 runs (95 to 96 atoms): 220 to 668 s each on 8 vCPUs (AMD EPYC, Intel Xeon).", "PBEsol single point, with a search for lower electronic states, in the DFT code, 3 runs (95 to 96 atoms): 196 to 456 s each on 8 vCPUs (AMD EPYC, Intel Xeon).", "RPBE single point, with a search for lower electronic states, in the DFT code, 3 runs (95 to 96 atoms): 174 to 436 s each on 8 vCPUs (AMD EPYC, Intel Xeon)."]}